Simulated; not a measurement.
{"series": "Vacancies, alone or with a guest, diffusing along the coincidence interface of Si-terminated NiSi2(111) with Si-terminated 3C-SiC(111)", "what_changes": "the moving element", "about": "These values are gathered from the members' own records, and the series may have further members that aren't given here. A pair of members is compared in the methods that have both. The methods disagree on it if two put it in opposite orders, each by more than any stated margin, and it's otherwise too close to tell if one is within that margin. Signs are counted likewise. A percentage is null where the mean size is within the margin. Agreement between methods doesn't show that they're right.", "quantities": [{"quantity": "migration barrier in the easiest direction, in eV", "methods_and_checks": ["r²SCAN forms and saddles in the DFT code, from a learned potential's search, with the other methods as single points on those structures, scaled to their own lattices. They're at 0 K, with one defect in a small periodic cell. Each migration barrier counts from the lowest state in its own cell, so an interface that binds the mover can have a higher one than the crystal and still carry more. A migration barrier leaves out the cost of forming the defect. Antisites weren't sought beside a guest, while one of the host's own defects stands for any small group that was found with that atom less or more. Guests weren't tried inside the liner or cap. This sort missed its lab check, of activation energies along wires' interfaces. Differences between liners or caps were off by 0.39 eV, or 128% of their measured size. Real liners and caps are often amorphous, and ours are crystals. "], "members": [{"member": "the Si vacancy", "r²SCAN": 1.37, "PBEsol": 1.2, "RPBE": 1.1}, {"member": "S in place of Si, with one Si vacancy", "r²SCAN": 2.46, "PBEsol": 2.1, "RPBE": 2.12}, {"member": "the Ni vacancy", "r²SCAN": 1.86, "PBEsol": 1.72, "RPBE": 1.55}], "agreement": {"margin": 0.05, "all methods": {"on_each_member's_sign": {"agree": 3, "disagree": 0}, "on_each_pair's_order": {"agree": 3, "disagree": 0}}, "PBEsol against r²SCAN": {"on_each_member's_sign": {"agree": 3, "disagree": 0}, "on_each_pair's_order": {"agree": 3, "disagree": 0}, "mean_difference": -0.223, "mean_absolute_difference_as_percent_of_the_mean_size": 11.8, "mean_absolute_difference_in_changes_between_members_as_percent_of_their_mean_size": 20.2}, "RPBE against r²SCAN": {"on_each_member's_sign": {"agree": 3, "disagree": 0}, "on_each_pair's_order": {"agree": 3, "disagree": 0}, "mean_difference": -0.307, "mean_absolute_difference_as_percent_of_the_mean_size": 16.2, "mean_absolute_difference_in_changes_between_members_as_percent_of_their_mean_size": 6.4}}}, {"quantity": "segregation energy of the lowest state, in eV (negative where it's bound)", "methods_and_checks": ["r²SCAN forms and saddles in the DFT code, from a learned potential's search, with the other methods as single points on those structures, scaled to their own lattices. They're at 0 K, with one defect in a small periodic cell. Each migration barrier counts from the lowest state in its own cell, so an interface that binds the mover can have a higher one than the crystal and still carry more. A migration barrier leaves out the cost of forming the defect. Antisites weren't sought beside a guest, while one of the host's own defects stands for any small group that was found with that atom less or more. Guests weren't tried inside the liner or cap. This sort missed its lab check, of activation energies along wires' interfaces. Differences between liners or caps were off by 0.39 eV, or 128% of their measured size. Real liners and caps are often amorphous, and ours are crystals. "], "members": [{"member": "the Si vacancy", "r²SCAN": 0.31, "PBEsol": 0.15, "RPBE": 0.06}, {"member": "S in place of Si, with one Si vacancy", "r²SCAN": -0.75, "PBEsol": -0.68, "RPBE": -0.91}, {"member": "the Ni vacancy", "r²SCAN": -0.59, "PBEsol": -0.5, "RPBE": -0.62}], "agreement": {"margin": 0.05, "all methods": {"on_each_member's_sign": {"agree": 3, "disagree": 0}, "on_each_pair's_order": {"agree": 3, "disagree": 0}}, "PBEsol against r²SCAN": {"on_each_member's_sign": {"agree": 3, "disagree": 0}, "on_each_pair's_order": {"agree": 3, "disagree": 0}, "mean_difference": 0.0, "mean_absolute_difference_as_percent_of_the_mean_size": 19.4, "mean_absolute_difference_in_changes_between_members_as_percent_of_their_mean_size": 23.6}, "RPBE against r²SCAN": {"on_each_member's_sign": {"agree": 3, "disagree": 0}, "on_each_pair's_order": {"agree": 3, "disagree": 0}, "mean_difference": -0.147, "mean_absolute_difference_as_percent_of_the_mean_size": 26.7, "mean_absolute_difference_in_changes_between_members_as_percent_of_their_mean_size": 20.8}}}, {"quantity": "migration barrier in the easiest direction less the perfect crystal's, in eV", "methods_and_checks": ["r²SCAN forms and saddles in the DFT code, from a learned potential's search, with the other methods as single points on those structures, scaled to their own lattices. They're at 0 K, with one defect in a small periodic cell. Each migration barrier counts from the lowest state in its own cell, so an interface that binds the mover can have a higher one than the crystal and still carry more. A migration barrier leaves out the cost of forming the defect. Antisites weren't sought beside a guest, while one of the host's own defects stands for any small group that was found with that atom less or more. Guests weren't tried inside the liner or cap. This sort missed its lab check, of activation energies along wires' interfaces. Differences between liners or caps were off by 0.39 eV, or 128% of their measured size. Real liners and caps are often amorphous, and ours are crystals. "], "members": [{"member": "the Si vacancy", "r²SCAN": -0.01, "PBEsol": -0.04, "RPBE": -0.1}, {"member": "S in place of Si, with one Si vacancy", "r²SCAN": 0.9, "PBEsol": 0.7, "RPBE": 0.76}, {"member": "the Ni vacancy", "r²SCAN": -0.37, "PBEsol": -0.42, "RPBE": -0.29}], "agreement": {"margin": 0.05, "all methods": {"on_each_member's_sign": {"agree": 2, "disagree": 0, "too_close_to_tell": 1}, "on_each_pair's_order": {"agree": 3, "disagree": 0}}, "PBEsol against r²SCAN": {"on_each_member's_sign": {"agree": 2, "disagree": 0, "too_close_to_tell": 1}, "on_each_pair's_order": {"agree": 3, "disagree": 0}, "mean_difference": -0.0933, "mean_absolute_difference_as_percent_of_the_mean_size": 21.9, "mean_absolute_difference_in_changes_between_members_as_percent_of_their_mean_size": 13.4}, "RPBE against r²SCAN": {"on_each_member's_sign": {"agree": 2, "disagree": 0, "too_close_to_tell": 1}, "on_each_pair's_order": {"agree": 3, "disagree": 0}, "mean_difference": -0.05, "mean_absolute_difference_as_percent_of_the_mean_size": 24.2, "mean_absolute_difference_in_changes_between_members_as_percent_of_their_mean_size": 17.3}}}, {"quantity": "activation energy of that mover's dilute flux in the easiest direction less the perfect crystal's, in eV (with the segregation energy counted)", "methods_and_checks": ["r²SCAN forms and saddles in the DFT code, from a learned potential's search, with the other methods as single points on those structures, scaled to their own lattices. They're at 0 K, with one defect in a small periodic cell. Each migration barrier counts from the lowest state in its own cell, so an interface that binds the mover can have a higher one than the crystal and still carry more. A migration barrier leaves out the cost of forming the defect. Antisites weren't sought beside a guest, while one of the host's own defects stands for any small group that was found with that atom less or more. Guests weren't tried inside the liner or cap. This sort missed its lab check, of activation energies along wires' interfaces. Differences between liners or caps were off by 0.39 eV, or 128% of their measured size. Real liners and caps are often amorphous, and ours are crystals. "], "members": [{"member": "the Si vacancy", "r²SCAN": 0.3, "PBEsol": 0.11, "RPBE": -0.04}, {"member": "S in place of Si, with one Si vacancy", "r²SCAN": 0.15, "PBEsol": 0.02, "RPBE": -0.15}, {"member": "the Ni vacancy", "r²SCAN": -0.95, "PBEsol": -0.92, "RPBE": -0.91}], "agreement": {"margin": 0.05, "all methods": {"on_each_member's_sign": {"agree": 1, "disagree": 1, "too_close_to_tell": 1}, "on_each_pair's_order": {"agree": 3, "disagree": 0}}, "PBEsol against r²SCAN": {"on_each_member's_sign": {"agree": 2, "disagree": 0, "too_close_to_tell": 1}, "on_each_pair's_order": {"agree": 3, "disagree": 0}, "mean_difference": -0.0967, "mean_absolute_difference_as_percent_of_the_mean_size": 25.0, "mean_absolute_difference_in_changes_between_members_as_percent_of_their_mean_size": 17.6}, "RPBE against r²SCAN": {"on_each_member's_sign": {"agree": 1, "disagree": 1, "too_close_to_tell": 1}, "on_each_pair's_order": {"agree": 3, "disagree": 0}, "mean_difference": -0.2, "mean_absolute_difference_as_percent_of_the_mean_size": 48.6, "mean_absolute_difference_in_changes_between_members_as_percent_of_their_mean_size": 30.4}}}]}